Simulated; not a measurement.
{"formula": "K2AuPO4", "space_group": "P2_1/m", "property": "phonon spectrum", "method": {"name": "harmonic phonons by finite displacements in r²SCAN", "program": "The DFT code for the forces and phonopy 4.13 for the interpolation, with our own scripts for the force constants and sums", "known_error": "In our tests of r²SCAN on insulators without moments, the highest optical frequency at Γ, without any longitudinal shift, was typically 1.3% from the measured one (91 crystals) and the entropy at 298 K 1.2% (62), with nine in ten within about 6 and 4%, but one soft polar mode was 30% too low."}, "notes": ["The force constants are from frozen waves at 8 distinct wavevectors, on a superlattice that is at least 11 Å across.", "The LO–TO splitting is from Born charges and ε∞ found by perturbation theory with r²SCAN.", "The optical frequencies at Γ are without the shift of the longitudinal modes.", "The sums over the modes are given whether or not the crystal survives to each temperature, and leave out anharmonicity and thermal expansion.", "An instability between the calculated wavevectors could be missed, as could a weak one to a uniform strain.", "The Debye temperature is that of a Debye spectrum with the same mean frequency, and can lie far from the usual one, which rests on the sound waves.", "The dispersion's lines are in the reciprocal axes of the conventional cell, and run from Γ up to the wave that doubles the primitive cell. A point with * is interpolated, which is least sure for the lowest branches, and can make a real mode imaginary. At ζ = 0 the longitudinal modes have their shift for that direction.", "Wavevectors q are in the reciprocal axes of the conventional cell.", "The values leave out spin–orbit coupling.", "The remaining notes are on the crystal's structure and ground state.", "In our tests on compounds of Rh, Ir, Pd, Pt or Au with oxygen or a halogen, the gap in r²SCAN was typically 30 to 50% narrower than HSE06's, which may itself be too wide."], "values": {"has_imaginary_modes": false, "highest_frequency_cm-1": 1179, "optical_frequencies_at_gamma_cm-1": [47, 52, 80, 84, 86, 98, 100, 102, 103, 108, 108, 113, 119, 124, 136, 138, 151, 157, 159, 165, 183, 198, 211, 259, 267, 290, 315, 430, 444, 452, 465, 534, 534, 600, 603, 618, 622, 876, 889, 900, 904, 1029, 1050, 1135, 1139], "highest_longitudinal_frequency_at_gamma_cm-1": 1178, "frequencies_at_zone_boundary_cm-1": {"q = (1/2, 0, 1/2)": [28, 33, 44, 54, 55, 63, 76, 81, 98, 99, 102, 108, 121, 123, 127, 132, 132, 134, 150, 154, 156, 168, 170, 183, 192, 204, 258, 268, 290, 312, 426, 445, 450, 466, 540, 540, 597, 598, 623, 628, 876, 889, 903, 904, 1030, 1070, 1136, 1155], "q = (1/2, 0, 0)": [32, 35, 46, 60, 61, 70, 80, 89, 92, 98, 100, 113, 115, 117, 118, 125, 135, 135, 138, 140, 153, 177, 182, 183, 187, 209, 244, 280, 295, 318, 426, 446, 450, 467, 540, 544, 597, 602, 620, 624, 876, 899, 902, 904, 1053, 1071, 1135, 1142], "q = (0, 0, 1/2)": [33, 36, 46, 55, 57, 59, 69, 97, 97, 101, 102, 110, 112, 113, 115, 119, 132, 133, 137, 152, 158, 164, 174, 186, 191, 214, 244, 280, 299, 321, 432, 441, 451, 466, 529, 541, 595, 602, 626, 634, 876, 901, 902, 903, 1033, 1051, 1141, 1179], "q = (0, 1/2, 0)": [37, 37, 56, 56, 84, 84, 86, 86, 94, 94, 102, 102, 104, 104, 122, 122, 131, 131, 148, 148, 165, 165, 177, 177, 205, 205, 265, 265, 304, 304, 433, 433, 465, 465, 533, 533, 602, 602, 625, 625, 891, 891, 917, 917, 1034, 1034, 1134, 1134], "q = (0, 1/2, 1/2)": [42, 42, 49, 49, 78, 78, 79, 79, 94, 94, 107, 107, 113, 113, 120, 120, 140, 140, 151, 151, 169, 169, 175, 175, 200, 200, 266, 266, 299, 299, 433, 433, 464, 464, 534, 534, 595, 595, 631, 631, 887, 887, 912, 912, 1032, 1032, 1142, 1142], "q = (1/2, 1/2, 0)": [45, 45, 54, 54, 73, 73, 94, 94, 98, 98, 107, 107, 110, 110, 122, 122, 128, 128, 152, 152, 169, 169, 174, 174, 200, 200, 266, 266, 300, 300, 432, 432, 462, 462, 538, 538, 600, 600, 625, 625, 889, 889, 910, 910, 1043, 1043, 1134, 1134], "q = (1/2, 1/2, 1/2)": [46, 46, 61, 61, 83, 83, 90, 90, 100, 100, 105, 105, 109, 109, 120, 120, 138, 138, 148, 148, 165, 165, 176, 176, 198, 198, 267, 267, 301, 301, 431, 431, 463, 463, 538, 538, 597, 597, 628, 628, 889, 889, 909, 909, 1038, 1038, 1140, 1140]}, "dispersion_cm-1": {"(ζ, 0, 0)": {"ζ = 0": [0, 0, 0, 47, 52, 80, 84, 86, 98, 100, 102, 103, 108, 113, 119, 120, 132, 136, 139, 151, 157, 159, 179, 183, 198, 226, 259, 267, 290, 323, 430, 445, 452, 465, 533, 546, 600, 603, 619, 622, 876, 900, 902, 904, 1050, 1072, 1139, 1141], "ζ = 1/4*": [22, 25, 40, 46, 56, 78, 79, 88, 94, 99, 104, 111, 111, 116, 117, 123, 132, 133, 136, 150, 152, 165, 180, 185, 196, 216, 250, 275, 293, 320, 429, 445, 451, 466, 537, 545, 598, 603, 619, 623, 876, 900, 902, 904, 1051, 1072, 1137, 1142], "ζ = 1/2": [32, 35, 46, 60, 61, 70, 80, 89, 92, 98, 100, 113, 115, 117, 118, 125, 135, 135, 138, 140, 153, 177, 182, 183, 187, 209, 244, 280, 295, 318, 426, 446, 450, 467, 540, 544, 597, 602, 620, 624, 876, 899, 902, 904, 1053, 1071, 1135, 1142]}, "(0, ζ, 0)": {"ζ = 0": [0, 0, 0, 47, 55, 80, 84, 95, 98, 100, 102, 108, 108, 108, 113, 119, 124, 136, 139, 157, 159, 160, 165, 198, 209, 211, 259, 267, 290, 315, 430, 444, 452, 469, 533, 534, 600, 603, 618, 629, 889, 900, 904, 915, 1029, 1050, 1135, 1139], "ζ = 1/4*": [21, 31, 45, 49, 60, 81, 85, 93, 97, 99, 101, 104, 112, 113, 113, 121, 125, 135, 139, 156, 159, 162, 166, 196, 204, 209, 261, 267, 295, 312, 430, 439, 457, 469, 533, 534, 602, 602, 620, 629, 889, 896, 910, 916, 1030, 1044, 1134, 1137], "ζ = 1/2": [37, 37, 56, 56, 84, 84, 86, 86, 94, 94, 102, 102, 104, 104, 122, 122, 131, 131, 148, 148, 165, 165, 177, 177, 205, 205, 265, 265, 304, 304, 433, 433, 465, 465, 533, 533, 602, 602, 625, 625, 891, 891, 917, 917, 1034, 1034, 1134, 1134]}, "(0, 0, ζ)": {"ζ = 0": [0, 0, 0, 47, 52, 81, 84, 86, 98, 100, 102, 103, 108, 109, 113, 119, 124, 136, 139, 151, 159, 160, 178, 183, 198, 217, 259, 267, 290, 333, 430, 444, 452, 465, 533, 536, 600, 603, 622, 633, 876, 900, 903, 904, 1038, 1050, 1139, 1175], "ζ = 1/4*": [22, 23, 38, 46, 57, 68, 76, 93, 98, 102, 102, 104, 109, 111, 114, 123, 124, 135, 135, 152, 160, 165, 175, 184, 195, 215, 249, 275, 295, 327, 431, 443, 451, 466, 531, 539, 597, 603, 624, 633, 876, 901, 902, 903, 1035, 1051, 1140, 1177], "ζ = 1/2": [33, 36, 46, 55, 57, 59, 69, 97, 97, 101, 102, 110, 112, 113, 115, 119, 132, 133, 137, 152, 158, 164, 174, 186, 191, 214, 244, 280, 299, 321, 432, 441, 451, 466, 529, 541, 595, 602, 626, 634, 876, 901, 902, 903, 1033, 1051, 1141, 1179]}}, "density_of_states": {"bin_width_cm-1": 100, "percent_of_modes": [20, 32, 9, 2, 8, 7, 5, 0, 4, 4, 4, 4]}, "mean_frequency_cm-1": 363, "mean_frequency_by_element_cm-1": {"K": 124, "Au": 97, "P": 622, "O": 484}, "debye_temperature_of_the_mean_frequency_K": 696, "widest_gap_cm-1": 242, "branch_groups": [{"branches": 26, "range_cm-1": [0, 227], "kinetic_energy_percent": {"K": 46, "O": 27, "Au": 21}}, {"branches": 2, "range_cm-1": [244, 280], "kinetic_energy_percent": {"O": 92}}, {"branches": 2, "range_cm-1": [290, 335], "kinetic_energy_percent": {"O": 63, "P": 24}}, {"branches": 4, "range_cm-1": [426, 469], "kinetic_energy_percent": {"O": 90}}, {"branches": 2, "range_cm-1": [529, 546], "kinetic_energy_percent": {"O": 74, "P": 26}}, {"branches": 2, "range_cm-1": [594, 603], "kinetic_energy_percent": {"O": 84, "P": 16}}, {"branches": 2, "range_cm-1": [618, 634], "kinetic_energy_percent": {"O": 82, "P": 14}}, {"branches": 4, "range_cm-1": [876, 917], "kinetic_energy_percent": {"O": 76, "P": 24}}, {"branches": 2, "range_cm-1": [1028, 1082], "kinetic_energy_percent": {"O": 66, "P": 34}}, {"branches": 2, "range_cm-1": [1133, 1179], "kinetic_energy_percent": {"O": 55, "P": 45}}], "zero_point_energy_meV_per_atom": 67.5, "vibrational_free_energy_meV_per_atom": {"50 K": 67, "100 K": 63, "200 K": 48, "298 K": 24, "600 K": -83, "1000 K": -280}, "vibrational_entropy_J_per_K_mol_atoms": {"50 K": 3.7, "100 K": 9.9, "200 K": 19.4, "298 K": 26.4, "600 K": 41.0, "1000 K": 53.0}, "isochoric_heat_capacity_J_per_K_mol_atoms": {"50 K": 6.3, "100 K": 11.4, "200 K": 16.1, "298 K": 18.8, "600 K": 22.6, "1000 K": 24.0}, "isochoric_specific_heat_at_298_K_J_per_g_K": 0.407, "mean_on_site_force_constant_N_per_m": {"K": 40, "Au": 212, "P": 973, "O": 318}, "rms_displacement_along_one_axis_at_298_K_Å": {"K": 0.142, "Au": 0.12, "P": 0.108, "O": 0.14}, "rms_displacement_along_one_axis_at_0_K_Å": {"K": 0.063, "Au": 0.038, "P": 0.046, "O": 0.066}, "rms_displacement_by_axis_at_298_K_Å": {"K": {"a": 0.154, "b": 0.147, "c": 0.123}, "Au": {"a": 0.134, "b": 0.099, "c": 0.129}, "P": {"a": 0.123, "b": 0.105, "c": 0.096}, "O": {"a": 0.156, "b": 0.141, "c": 0.123}}}, "structure": {"cell": {"a": 6.176, "b": 5.863, "c": 7.507, "beta": 94.5}, "sites": [["K", "2e", 0.1967, 0.25, 0.5473], ["K", "2e", 0.5102, 0.25, 0.1647], ["Au", "2a", 0, 0, 0], ["P", "2e", 0.7159, 0.25, 0.7006], ["O", "2e", 0.519, 0.25, 0.8101], ["O", "2e", 0.6652, 0.25, 0.4998], ["O", "4f", 0.139, 0.532, 0.2535]], "relaxed_in": "r²SCAN", "starting_structure": "a guess, made by putting other elements into another crystal's structure, and relaxing or resizing it with learned potentials"}, "ground_state": {"method": "r²SCAN", "program": "dft", "energy_above_hull_meV_per_atom": 0, "magnetic_order": "none"}, "notes_on_the_results": {"notes": ["The zone's boundary is listed only where a wave doubles the cell. The softest mode there has 60% of its kinetic energy on Au, 18% on O and 14% on K. O moves furthest."]}, "run_times": {"this_property": ["r²SCAN single point (16 atoms, 96 k-points): 30 s on 4 vCPUs (Intel Xeon).", "r²SCAN single point, 128 runs: from 7 s (16 atoms, 96 k-points) to 66 s (32 atoms, 48 k-points) on 16 vCPUs, summing to 60 min.", "r²SCAN DFPT permittivity and Born charges with their ground state (16 atoms, 60 k-points, further k-points of its own for the field's response): 37 s on 16 vCPUs (AMD EPYC).", "phonopy, phonon spectrum and thermal properties from given force constants (16 atoms): 4 s on 4 vCPUs (AMD EPYC).", "phonopy, phonon density of states from given force constants (16 atoms): 3 s on 4 vCPUs (AMD EPYC).", "phonopy, phonon dispersion from given force constants (16 atoms): 2 s on 4 vCPUs (AMD EPYC).", "Together these used 16 vCPU-hours."]}}